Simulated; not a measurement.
{"formula": "RaZn2O3", "space_group": "I4/mmm", "property": "band gap", "method": {"name": "HSE06, without phonons or spin–orbit coupling, but for the values that name the coupling", "program": "dft", "known_error": "In our tests on 31 oxides and halides of Zn, Cd, Ga, In, Ge, Sn or Sb, HSE06's gap was nearly always narrower than the measured one, by 0.55 eV on average."}, "notes": ["The change that spin–orbit coupling makes to the gap is from HSE06 made self-consistent with it.", "Coordinates of k are in the reciprocal axes of the conventional cell.", "The remaining notes are on the crystal's structure and ground state.", "Nearly all the compounds of Ra from which the hull is built are copies of like elements' compounds, so a missing competing phase is likelier than usual."], "values": {"band_gap_eV": 2.63, "gap_type": "indirect", "valence_top_at": "zone-boundary point k = (0.5, 0.5, 0)", "conduction_bottom_at": "Γ", "least_direct_gap_eV": 3.35, "least_direct_gap_at": "Γ", "band_gap_with_spin_orbit_eV": 2.63, "least_direct_gap_with_spin_orbit_eV": 3.35}, "structure": {"cell": {"a": 3.989, "c": 10.444}, "sites": [["Ra", "2a", 0, 0, 0], ["Zn", "4e", 0, 0, 0.3101], ["O", "2b", 0, 0, 0.5], ["O", "4d", 0, 0.5, 0.25]], "relaxed_in": "r²SCAN", "starting_structure": "a guess, made by putting other elements into another crystal's structure, with its cell estimated from like compounds, by learned potentials and a fit to DFT's volumes"}, "ground_state": {"method": "r²SCAN", "program": "dft", "energy_above_hull_meV_per_atom": 44, "band_gap_eV": 1.67, "band_gap_with_spin_orbit_eV": 1.67, "magnetic_order": "none"}, "run_times": {"this_property": ["HSE06 single point with band energies, 2 runs (6 atoms): 8 s (75 k-points, bands at 1 k-point) and 13 s (147 k-points, bands at 2 k-points) on 16 vCPUs (Intel Xeon).", "HSE06+SOC single point with band energies (6 atoms, 75 k-points, bands at 1 k-point): 3.1 min on 16 vCPUs (Intel Xeon).", "Together these used 56 vCPU-minutes."]}}